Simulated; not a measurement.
{"formula": "Pd7Bi2", "space_group": "P4_2/mnm", "property": "Bader charges", "method": {"name": "r²SCAN, with Bader's analysis of the density", "program": "our DFT code", "known_error": "In our tests on over 100 crystals, our DFT code's and VASP's mean charges of an element differed by 0.01 e in the median, and by about 0.3 e at most, in perchlorates, where our DFT code's match a calculation with all the electrons."}, "notes": ["A Bader charge is not an oxidation state: in a salt it's usually smaller, and in an alloy it also counts how the atoms share the space.", "Our own script averages the atoms' charges, and gives any maximum of the density on a bond between two like atoms of a non-metal or metalloid to those atoms.", "Electrons between the atoms, as in an electride, count as an atom's unless the density has a maximum there.", "The values leave out spin–orbit coupling."], "structure": {"cell": {"a": 8.527, "c": 4.205}, "sites": [["Pd", "2a", 0, 0, 0], ["Pd", "4f", 0.34, 0.34, 0], ["Pd", "8i", 0.0032, 0.337, 0], ["Bi", "4g", 0.3251, 0.6749, 0]], "relaxed_in": "r²SCAN", "starting_structure": "a guess, made by putting other elements into another crystal's structure, and relaxing or resizing it with learned potentials"}, "values": {"mean_charges_e": {"Pd": -0.19, "Bi": 0.66}, "mean_basin_volumes_Å3": {"Pd": 16.5, "Bi": 18.8}}, "ground_state": {"method": "r²SCAN", "program": "our DFT code", "energy_above_hull_meV_per_atom": 3, "magnetic_order": "none"}, "run_times": {"this_property": ["Our DFT code, r²SCAN single point with Bader charges (18 atoms, 300 k-points): 36 s on 16 vCPUs (Intel Xeon)."]}}